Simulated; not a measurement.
{"formula": "Y3AuO6", "space_group": "P-1", "property": "elastic stiffness", "method": {"name": "r²SCAN, from the stresses under strains of about 1% with the atoms relaxed, at 0 K", "program": "dft", "known_error": "In our tests of r²SCAN on semiconductors and insulators without moments, the bulk modulus was typically 6% from the measured one (167 crystals), and the shear modulus 4%, mostly too high (57)."}, "notes": ["The constants are the independent ones, in Voigt's notation, with x along a and y in the plane of a and b.", "The first three moduli are a polycrystal's, as Hill's means of Reuss's and Voigt's bounds, and they give the sound speeds and the Debye temperature. The hydrostatic bulk modulus is a single crystal's, in the limit of zero pressure. The minimum conductivity is Cahill's estimate of what vibrations alone would carry in the same solid fully disordered, at high temperature, and isn't the crystal's.", "An elastically stable crystal can still have unstable vibrations.", "The values leave out spin–orbit coupling.", "The remaining notes are on the crystal's structure and ground state.", "In our tests on compounds of Rh, Ir, Pd, Pt or Au with oxygen or a halogen, the gap in r²SCAN was typically 30 to 50% narrower than HSE06's, which may itself be too wide."], "structure": {"cell": {"a": 3.579, "b": 5.53, "c": 7.017, "alpha": 90.02, "beta": 102.73, "gamma": 91.22}, "sites": [["Y", "1a", 0, 0, 0], ["Y", "2i", 0.3888, 0.4694, 0.7357], ["Au", "1b", 0, 0, 0.5], ["O", "2i", 0.1274, 0.7985, 0.2879], ["O", "2i", 0.1641, 0.3135, 0.3931], ["O", "2i", 0.478, 0.7439, 0.9716]], "relaxed_in": "r²SCAN", "starting_structure": "a guess, made by putting other elements into another crystal's structure, and relaxing or resizing it with learned potentials"}, "values": {"bulk_modulus_GPa": 154, "shear_modulus_GPa": 69.2, "young_modulus_GPa": 181, "poisson_ratio": 0.3, "elastically_stable": true, "elastic_constants_GPa": {"C11": 240, "C12": 104, "C13": 118, "C22": 336, "C23": 96.6, "C33": 210, "C44": 66.5, "C55": 83.2, "C66": 57.8, "C14": 6.3, "C15": -9.7, "C16": -3.9, "C24": -10.8, "C25": -12.8, "C26": 14.3, "C34": -4.2, "C35": -28.4, "C36": -2.2, "C45": 4.0, "C46": -7.1, "C56": -8.1}, "density_g_per_cm3": 6.86, "hydrostatic_bulk_modulus_GPa": 150, "bulk_modulus_bounds_GPa": [150, 158], "shear_modulus_bounds_GPa": [65.7, 72.6], "universal_anisotropy_index": 0.58, "bulk_over_shear_modulus": 2.22, "young_moduli_along_x_y_z_GPa": [163, 272, 138], "linear_compressibilities_along_x_y_z_per_TPa": [2.04, 1.5, 3.14], "longitudinal_sound_speed_km_per_s": 5.99, "transverse_sound_speed_km_per_s": 3.18, "mean_sound_speed_km_per_s": 3.55, "debye_temperature_K": 443, "minimum_lattice_thermal_conductivity_W_per_m_K": 1.2}, "ground_state": {"method": "r²SCAN", "program": "dft", "energy_above_hull_meV_per_atom": 0, "magnetic_order": "none"}, "run_times": {"this_property": ["r²SCAN relaxation in a fixed cell for the elastic constants, 13 runs (10 atoms, 128 k-points): from 8 s (1 step) to 16 s (5 steps) on 16 vCPUs (AMD EPYC), summing to 2.7 min."]}}